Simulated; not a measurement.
{"series": "On MnCl₂(10-14), one Mn atom takes one NH₃ after another", "what_changes": "their number", "about": "These values are gathered from the members' own records, and the series may have further members that aren't given here. A pair of members is compared in the methods that have both. The methods disagree on it if two put it in opposite orders, each by more than any stated margin, and it's otherwise too close to tell if one is within that margin. Signs are counted likewise. A percentage is null where the mean size is within the margin. Agreement between methods doesn't show that they're right.", "quantities": [{"quantity": "the energy to take up the last ligand, in eV", "methods_and_checks": ["A model of a step in thermal atomic layer etching. Materials and reagents are varied systematically, so this pair needn't be a known or workable etch. Each value is the energy of its equation's right side less the left, so a large positive one is a very unfavourable step. What isn't in square brackets is a gas. Each gas is the one written molecule, though some would condense or form dimers, as those of Al and Ga do strongly. Plane-wave PAW DFT, with no zero-point terms. Learned potentials proposed the structures, r²SCAN+rVV10 converged them, and any other method is a single point on those. RPBE has no dispersion term, so can put a state that dispersion binds, as it does a large adsorbed molecule, far too high. This sort of step hasn't been checked against measurements on surfaces. With two or more ligands on the atom, one search alone can miss a far lower form. "], "members": [{"member": "1", "note": "[surface] + NH₃ → [Mn with 1 NH₃].", "r²SCAN+rVV10": -1.08, "HSE06-D3(BJ)": -1.03, "rev-vdW-DF2": -0.97, "RPBE": -0.62, "ωB97M-V": -1.08}, {"member": "2", "note": "[Mn with 1 NH₃] + NH₃ → [Mn with 2 NH₃]. With 2 NH₃, 1 of the surface's own Cl has gone to a new site, and that state's energy includes this, on which the methods can differ much.", "r²SCAN+rVV10": -0.76, "HSE06-D3(BJ)": -0.72, "rev-vdW-DF2": -0.71, "RPBE": -0.32, "ωB97M-V": -0.71}], "agreement": {"margin": 0.03, "all methods but RPBE": {"on_each_member's_sign": {"agree": 2, "disagree": 0}, "on_each_pair's_order": {"agree": 1, "disagree": 0}}, "all methods": {"on_each_member's_sign": {"agree": 2, "disagree": 0}, "on_each_pair's_order": {"agree": 1, "disagree": 0}}, "HSE06-D3(BJ) against r²SCAN+rVV10": {"on_each_member's_sign": {"agree": 2, "disagree": 0}, "on_each_pair's_order": {"agree": 1, "disagree": 0}, "mean_difference": 0.045, "mean_absolute_difference_as_percent_of_the_mean_size": 4.9, "mean_absolute_difference_in_changes_between_members_as_percent_of_their_mean_size": 3.1}, "rev-vdW-DF2 against r²SCAN+rVV10": {"on_each_member's_sign": {"agree": 2, "disagree": 0}, "on_each_pair's_order": {"agree": 1, "disagree": 0}, "mean_difference": 0.08, "mean_absolute_difference_as_percent_of_the_mean_size": 8.7, "mean_absolute_difference_in_changes_between_members_as_percent_of_their_mean_size": 18.8}, "ωB97M-V against r²SCAN+rVV10": {"on_each_member's_sign": {"agree": 2, "disagree": 0}, "on_each_pair's_order": {"agree": 1, "disagree": 0}, "mean_difference": 0.025, "mean_absolute_difference_as_percent_of_the_mean_size": 2.7, "mean_absolute_difference_in_changes_between_members_as_percent_of_their_mean_size": 15.6}, "RPBE against r²SCAN+rVV10": {"on_each_member's_sign": {"agree": 2, "disagree": 0}, "on_each_pair's_order": {"agree": 1, "disagree": 0}, "mean_difference": 0.45, "mean_absolute_difference_as_percent_of_the_mean_size": 48.9, "mean_absolute_difference_in_changes_between_members_as_percent_of_their_mean_size": 6.3}}}, {"quantity": "the energy for the atom to leave with its ligands, in eV", "methods_and_checks": ["A model of a step in thermal atomic layer etching. Materials and reagents are varied systematically, so this pair needn't be a known or workable etch. Each value is the energy of its equation's right side less the left, so a large positive one is a very unfavourable step. What isn't in square brackets is a gas. Each gas is the one written molecule, though some would condense or form dimers, as those of Al and Ga do strongly. Plane-wave PAW DFT, with no zero-point terms. Learned potentials proposed the structures, r²SCAN+rVV10 converged them, and any other method is a single point on those. RPBE has no dispersion term, so can put a state that dispersion binds, as it does a large adsorbed molecule, far too high. This sort of step hasn't been checked against measurements on surfaces. With two or more ligands on the atom, one search alone can miss a far lower form. "], "members": [{"member": "1", "note": "[Mn with 1 NH₃] → [vacancy] + MnCl₂(NH₃).", "r²SCAN+rVV10": 2.81, "HSE06-D3(BJ)": 2.99, "rev-vdW-DF2": 2.31, "RPBE": 0.91, "ωB97M-V": 3.07}, {"member": "2", "note": "[Mn with 2 NH₃] → [vacancy] + MnCl₂(NH₃)₂. With 2 NH₃, 1 of the surface's own Cl has gone to a new site, and that state's energy includes this, on which the methods can differ much.", "r²SCAN+rVV10": 2.62, "HSE06-D3(BJ)": 2.78, "rev-vdW-DF2": 2.18, "RPBE": 0.61, "ωB97M-V": 2.81}], "agreement": {"margin": 0.03, "all methods but RPBE": {"on_each_member's_sign": {"agree": 2, "disagree": 0}, "on_each_pair's_order": {"agree": 1, "disagree": 0}}, "all methods": {"on_each_member's_sign": {"agree": 2, "disagree": 0}, "on_each_pair's_order": {"agree": 1, "disagree": 0}}, "HSE06-D3(BJ) against r²SCAN+rVV10": {"on_each_member's_sign": {"agree": 2, "disagree": 0}, "on_each_pair's_order": {"agree": 1, "disagree": 0}, "mean_difference": 0.17, "mean_absolute_difference_as_percent_of_the_mean_size": 6.3, "mean_absolute_difference_in_changes_between_members_as_percent_of_their_mean_size": 10.5}, "rev-vdW-DF2 against r²SCAN+rVV10": {"on_each_member's_sign": {"agree": 2, "disagree": 0}, "on_each_pair's_order": {"agree": 1, "disagree": 0}, "mean_difference": -0.47, "mean_absolute_difference_as_percent_of_the_mean_size": 17.3, "mean_absolute_difference_in_changes_between_members_as_percent_of_their_mean_size": 31.6}, "ωB97M-V against r²SCAN+rVV10": {"on_each_member's_sign": {"agree": 2, "disagree": 0}, "on_each_pair's_order": {"agree": 1, "disagree": 0}, "mean_difference": 0.225, "mean_absolute_difference_as_percent_of_the_mean_size": 8.3, "mean_absolute_difference_in_changes_between_members_as_percent_of_their_mean_size": 36.8}, "RPBE against r²SCAN+rVV10": {"on_each_member's_sign": {"agree": 2, "disagree": 0}, "on_each_pair's_order": {"agree": 1, "disagree": 0}, "mean_difference": -1.96, "mean_absolute_difference_as_percent_of_the_mean_size": 72.0, "mean_absolute_difference_in_changes_between_members_as_percent_of_their_mean_size": 57.9}}}, {"quantity": "the energy of the whole removal from this site, in eV", "methods_and_checks": ["A model of a step in thermal atomic layer etching. Materials and reagents are varied systematically, so this pair needn't be a known or workable etch. Each value is the energy of its equation's right side less the left, so a large positive one is a very unfavourable step. What isn't in square brackets is a gas. Each gas is the one written molecule, though some would condense or form dimers, as those of Al and Ga do strongly. Plane-wave PAW DFT, with no zero-point terms. Learned potentials proposed the structures, r²SCAN+rVV10 converged them, and any other method is a single point on those. RPBE has no dispersion term, so can put a state that dispersion binds, as it does a large adsorbed molecule, far too high. This sort of step hasn't been checked against measurements on surfaces. With two or more ligands on the atom, one search alone can miss a far lower form. "], "members": [{"member": "1", "note": "[surface] + NH₃ → [vacancy] + MnCl₂(NH₃).", "r²SCAN+rVV10": 1.73, "HSE06-D3(BJ)": 1.95, "rev-vdW-DF2": 1.34, "RPBE": 0.29, "ωB97M-V": 1.99}, {"member": "2", "note": "[surface] + 2 NH₃ → [vacancy] + MnCl₂(NH₃)₂.", "r²SCAN+rVV10": 0.78, "HSE06-D3(BJ)": 1.03, "rev-vdW-DF2": 0.5, "RPBE": -0.34, "ωB97M-V": 1.03}], "agreement": {"margin": 0.03, "all methods but RPBE": {"on_each_member's_sign": {"agree": 2, "disagree": 0}, "on_each_pair's_order": {"agree": 1, "disagree": 0}}, "all methods": {"on_each_member's_sign": {"agree": 1, "disagree": 1}, "on_each_pair's_order": {"agree": 1, "disagree": 0}}, "HSE06-D3(BJ) against r²SCAN+rVV10": {"on_each_member's_sign": {"agree": 2, "disagree": 0}, "on_each_pair's_order": {"agree": 1, "disagree": 0}, "mean_difference": 0.235, "mean_absolute_difference_as_percent_of_the_mean_size": 18.7, "mean_absolute_difference_in_changes_between_members_as_percent_of_their_mean_size": 3.2}, "rev-vdW-DF2 against r²SCAN+rVV10": {"on_each_member's_sign": {"agree": 2, "disagree": 0}, "on_each_pair's_order": {"agree": 1, "disagree": 0}, "mean_difference": -0.335, "mean_absolute_difference_as_percent_of_the_mean_size": 26.7, "mean_absolute_difference_in_changes_between_members_as_percent_of_their_mean_size": 11.6}, "ωB97M-V against r²SCAN+rVV10": {"on_each_member's_sign": {"agree": 2, "disagree": 0}, "on_each_pair's_order": {"agree": 1, "disagree": 0}, "mean_difference": 0.255, "mean_absolute_difference_as_percent_of_the_mean_size": 20.3, "mean_absolute_difference_in_changes_between_members_as_percent_of_their_mean_size": 1.1}, "RPBE against r²SCAN+rVV10": {"on_each_member's_sign": {"agree": 1, "disagree": 1}, "on_each_pair's_order": {"agree": 1, "disagree": 0}, "mean_difference": -1.28, "mean_absolute_difference_as_percent_of_the_mean_size": 102.0, "mean_absolute_difference_in_changes_between_members_as_percent_of_their_mean_size": 33.7}}}, {"quantity": "the energy of the whole removal from the bulk crystal, in eV", "methods_and_checks": ["A model of a step in thermal atomic layer etching. Materials and reagents are varied systematically, so this pair needn't be a known or workable etch. Each value is the energy of its equation's right side less the left, so a large positive one is a very unfavourable step. What isn't in square brackets is a gas. Each gas is the one written molecule, though some would condense or form dimers, as those of Al and Ga do strongly. Plane-wave PAW DFT, with no zero-point terms. Learned potentials proposed the structures, r²SCAN+rVV10 converged them, and any other method is a single point on those. RPBE has no dispersion term, so can put a state that dispersion binds, as it does a large adsorbed molecule, far too high. This sort of step hasn't been checked against measurements on surfaces. With two or more ligands on the atom, one search alone can miss a far lower form. "], "members": [{"member": "1", "note": "[Mn's share of the crystal] + NH₃ → MnCl₂(NH₃).", "r²SCAN+rVV10": 1.22, "HSE06-D3(BJ)": 1.35, "rev-vdW-DF2": 0.93, "RPBE": 0.09, "ωB97M-V": 1.37}, {"member": "2", "note": "[Mn's share of the crystal] + 2 NH₃ → MnCl₂(NH₃)₂.", "r²SCAN+rVV10": 0.26, "HSE06-D3(BJ)": 0.43, "rev-vdW-DF2": 0.08, "RPBE": -0.54, "ωB97M-V": 0.41}], "agreement": {"margin": 0.03, "all methods but RPBE": {"on_each_member's_sign": {"agree": 2, "disagree": 0}, "on_each_pair's_order": {"agree": 1, "disagree": 0}}, "all methods": {"on_each_member's_sign": {"agree": 1, "disagree": 1}, "on_each_pair's_order": {"agree": 1, "disagree": 0}}, "HSE06-D3(BJ) against r²SCAN+rVV10": {"on_each_member's_sign": {"agree": 2, "disagree": 0}, "on_each_pair's_order": {"agree": 1, "disagree": 0}, "mean_difference": 0.15, "mean_absolute_difference_as_percent_of_the_mean_size": 20.3, "mean_absolute_difference_in_changes_between_members_as_percent_of_their_mean_size": 4.2}, "rev-vdW-DF2 against r²SCAN+rVV10": {"on_each_member's_sign": {"agree": 2, "disagree": 0}, "on_each_pair's_order": {"agree": 1, "disagree": 0}, "mean_difference": -0.235, "mean_absolute_difference_as_percent_of_the_mean_size": 31.8, "mean_absolute_difference_in_changes_between_members_as_percent_of_their_mean_size": 11.5}, "ωB97M-V against r²SCAN+rVV10": {"on_each_member's_sign": {"agree": 2, "disagree": 0}, "on_each_pair's_order": {"agree": 1, "disagree": 0}, "mean_difference": 0.15, "mean_absolute_difference_as_percent_of_the_mean_size": 20.3, "mean_absolute_difference_in_changes_between_members_as_percent_of_their_mean_size": 0.0}, "RPBE against r²SCAN+rVV10": {"on_each_member's_sign": {"agree": 1, "disagree": 1}, "on_each_pair's_order": {"agree": 1, "disagree": 0}, "mean_difference": -0.965, "mean_absolute_difference_as_percent_of_the_mean_size": 130.4, "mean_absolute_difference_in_changes_between_members_as_percent_of_their_mean_size": 34.4}}}]}